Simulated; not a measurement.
{"series": "Core-level shifts of Ge in α-Al₂O₃", "what_changes": "its site, its partner and the charge", "about": "These values are gathered from the members' own records, and the series may have further members that aren't given here. A pair of members is compared in the methods that have both. The methods disagree on it if two put it in opposite orders, each by more than any stated margin, and it's otherwise too close to tell if one is within that margin. Signs are counted likewise. A percentage is null where the mean size is within the margin. Agreement between methods doesn't show that they're right.", "quantities": [{"quantity": "its Ge 2p shift, against the line of Ge_Al(+1) in the same crystal, in eV", "methods_and_checks": ["Each is a ΔSCF shift in VASP, with a whole core hole, on r²SCAN's structure in a cell of 190 sites, and is positive for a higher binding energy. A small v is a vacancy. This method missed its lab check: r²SCAN's shifts of hosts' atoms were a mean 56% off those measured for the same bonds at surfaces, at interfaces and in films, mostly too large at charged defects and too small at neutral ones, and its shifts of guests were 89% off. That of Si–H in silicon had the wrong sign, and no metal's line was checked."], "members": [{"member": "C_Al–Ge_Al(+2)", "note": "The Ge has 6 O at 1.87 to 1.93 Å.", "r²SCAN": -0.39, "HSE06": -0.4, "PBEsol": -0.35}, {"member": "C_Al–Ge_Al(0)", "note": "The Ge has 6 O at 1.86 to 1.94 Å.", "r²SCAN": -1.04, "HSE06": -1.05, "PBEsol": -1.0}, {"member": "C_O–Ge_Al(-1)", "note": "The Ge has 1 C at 1.78 Å and 5 O at 1.90 to 2.16 Å.", "r²SCAN": -2.28, "HSE06": -2.23, "PBEsol": -2.16}, {"member": "Ca_Al–Ge_Al(0)", "note": "The Ge has 6 O at 1.89 to 1.92 Å.", "r²SCAN": -0.64, "HSE06": -0.64, "PBEsol": -0.62}, {"member": "Cl_O–Ge_Al(-2)", "note": "The Ge has 3 O at 2.05 to 2.11 Å, 1 Al at 2.46 Å and 1 Cl at 2.65 Å.", "r²SCAN": -5.93, "HSE06": -5.95, "PBEsol": -5.53}, {"member": "Cl_O–Ge_Al(0)", "note": "The Ge has 5 O at 1.95 to 2.42 Å and 1 Cl at 2.46 Å.", "r²SCAN": -2.36, "HSE06": -2.28, "PBEsol": -2.22}, {"member": "F_O–Ge_Al(0)", "note": "The Ge has 5 O at 1.97 to 2.34 Å and 1 F at 2.33 Å.", "r²SCAN": -2.51, "HSE06": -2.49, "PBEsol": -2.34}, {"member": "Ga_Al–Ge_Al(+1)", "note": "The Ge has 6 O at 1.86 to 1.95 Å.", "r²SCAN": -0.05, "HSE06": -0.06, "PBEsol": -0.06}, {"member": "Ga_Al–Ge_Al(-1)", "note": "The Ge has 6 O at 2.07 to 2.30 Å.", "r²SCAN": -3.1, "HSE06": -3.03, "PBEsol": -2.93}, {"member": "Ge_Al(-1)", "note": "The Ge has 6 O at 2.07 to 2.30 Å.", "r²SCAN": -3.07, "HSE06": -3.0, "PBEsol": -2.89}, {"member": "Ge_Al–Ge_Al(0), its first Ge", "note": "The Ge has 6 O at 2.04 to 2.39 Å.", "r²SCAN": -2.49, "HSE06": -2.4, "PBEsol": -2.33}, {"member": "Ge_Al–Ge_Al(0), its second Ge", "note": "The Ge has 6 O at 1.90 to 1.91 Å. With the hole the lowest empty level lies only 0.17 eV in PBEsol above the highest filled one, at this k-point. So some charge may have fallen towards that hole, or another final state may lie close by, and this shift is less sure.", "r²SCAN": -0.72, "HSE06": -0.72, "PBEsol": -0.7}, {"member": "Ge_Al–H_i(-2)", "note": "The Ge has 1 H at 1.54 Å and 6 O at 2.04 to 2.56 Å.", "r²SCAN": -4.74, "HSE06": -4.75, "PBEsol": -4.5}, {"member": "Ge_Al–H_i(0)", "note": "The Ge has 1 H at 1.48 Å and 6 O at 2.02 to 2.04 Å.", "r²SCAN": -1.22, "HSE06": -1.16, "PBEsol": -1.22}, {"member": "Ge_Al–Hf_Al(-2)", "note": "The Ge has 3 O at 2.04 Å and 1 Al at 2.46 Å.", "r²SCAN": -5.05, "HSE06": -5.06, "PBEsol": -4.74}, {"member": "Ge_Al–Hf_Al(0)", "note": "The Ge has 3 O at 1.87 Å.", "r²SCAN": -2.28, "HSE06": -2.28, "PBEsol": -2.13}, {"member": "Ge_Al–La_Al(+1)", "note": "The Ge has 6 O at 1.88 to 1.93 Å.", "r²SCAN": -0.31, "HSE06": -0.3, "PBEsol": -0.29}, {"member": "Ge_Al–La_Al(-1)", "note": "The Ge has 6 O at 2.04 to 2.32 Å.", "r²SCAN": -2.98, "HSE06": -2.91, "PBEsol": -2.82}, {"member": "Ge_Al–Mg_Al(0)", "note": "The Ge has 6 O at 1.88 to 1.92 Å.", "r²SCAN": -0.56, "HSE06": -0.56, "PBEsol": -0.54}, {"member": "Ge_Al–N_O(0)", "note": "The Ge has 1 N at 1.79 Å and 5 O at 1.88 to 2.04 Å.", "r²SCAN": -1.07, "HSE06": -1.05, "PBEsol": -1.02}, {"member": "Ge_Al–O_i(-1)", "note": "The Ge has 7 O at 1.86 to 2.27 Å.", "r²SCAN": -0.97, "HSE06": -0.89, "PBEsol": -0.98}, {"member": "Ge_Al–O_i(-3)", "note": "The Ge has 7 O at 1.98 to 2.54 Å.", "r²SCAN": -4.2, "HSE06": -4.14, "PBEsol": -3.99}, {"member": "Ge_Al–Si_Al(-2)", "note": "The Ge has 3 O at 2.01 Å, 1 Si at 2.21 Å and 1 Al at 2.56 Å.", "r²SCAN": -4.51, "HSE06": -4.52, "PBEsol": -4.25}, {"member": "Ge_Al–Si_Al(0)", "note": "The Ge has 6 O at 2.04 to 2.37 Å.", "r²SCAN": -2.49, "HSE06": -2.41, "PBEsol": -2.33}, {"member": "Ge_Al–Y_Al(+1)", "note": "The Ge has 6 O at 1.87 to 1.94 Å.", "r²SCAN": -0.19, "HSE06": -0.18, "PBEsol": -0.18}, {"member": "Ge_Al–Y_Al(-1)", "note": "The Ge has 6 O at 2.06 to 2.32 Å.", "r²SCAN": -3.03, "HSE06": -2.96, "PBEsol": -2.86}, {"member": "Ge_Al–Zn_Al(0)", "note": "The Ge has 6 O at 1.89 to 1.91 Å.", "r²SCAN": -0.68, "HSE06": -0.69, "PBEsol": -0.66}, {"member": "Ge_Al–Zr_Al(-2)", "note": "The Ge has 3 O at 2.03 to 2.04 Å and 1 Al at 2.48 Å.", "r²SCAN": -5.04, "HSE06": -5.06, "PBEsol": -4.73}, {"member": "Ge_Al–Zr_Al(0)", "note": "The Ge has 3 O at 1.87 Å.", "r²SCAN": -2.24, "HSE06": -2.25, "PBEsol": -2.1}, {"member": "Ge_Al–v_Al(-2)", "note": "The Ge has 6 O at 1.85 to 1.94 Å.", "r²SCAN": -1.58, "HSE06": -1.59, "PBEsol": -1.53}, {"member": "Ge_Al–v_O(+1)", "note": "The Ge has 5 O at 1.91 to 2.43 Å.", "r²SCAN": -0.97, "HSE06": -0.93, "PBEsol": -0.9}, {"member": "Ge_Al–v_O(-1)", "note": "The Ge has 5 O at 2.10 to 2.51 Å.", "r²SCAN": -3.63, "HSE06": -3.56, "PBEsol": -3.38}], "agreement": {"margin": 0.1, "all methods": {"on_each_member's_sign": {"agree": 31, "disagree": 0, "too_close_to_tell": 1}, "on_each_pair's_order": {"agree": 470, "disagree": 0, "too_close_to_tell": 26}}, "HSE06 against r²SCAN": {"on_each_member's_sign": {"agree": 31, "disagree": 0, "too_close_to_tell": 1}, "on_each_pair's_order": {"agree": 470, "disagree": 0, "too_close_to_tell": 26}, "mean_difference": 0.0256, "mean_absolute_difference_as_percent_of_the_mean_size": 1.5, "mean_absolute_difference_in_changes_between_members_as_percent_of_their_mean_size": 2.3}, "PBEsol against r²SCAN": {"on_each_member's_sign": {"agree": 31, "disagree": 0, "too_close_to_tell": 1}, "on_each_pair's_order": {"agree": 471, "disagree": 0, "too_close_to_tell": 25}, "mean_difference": 0.126, "mean_absolute_difference_as_percent_of_the_mean_size": 5.6, "mean_absolute_difference_in_changes_between_members_as_percent_of_their_mean_size": 6.5}}}]}